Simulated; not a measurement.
{"material": "P6₃mc BeO(11-20) on P-3m1 SrMg₂Bi₂(10-11)", "family": "junctions of semiconductors and insulators", "design": {"substrate": "SrMg2Bi2", "film": "BeO", "fit": 1}, "method": "One abrupt interface between two stoichiometric slabs in vacuum, at 0 K, with the film strained to the substrate. Indices are on the axes of each space group's standard setting. Each crystal was relaxed beforehand in r²SCAN+rVV10 in VASP. The learned potential PET-MAD ranked its faces and endings, and with D3 chose the arrangement, and but for magnetic metals and some other magnets set the film's thinning and inner displacements and each slab's far face, which DFT holds as they are. r²SCAN+rVV10 in our DFT code (PAW, 480 eV, dipole correction) relaxed up to 6 Å on each side of the interface, and the same atoms of each slab alone, for up to three pairs of endings. The values are those of the pair with the highest work of separation less the cost of its two cuts, which is the potential's less what the bare slabs gain in DFT. Band edges are those of the unstrained bulk crystals in HSE06, plus any spin–orbit shift, lined up by the atoms' potentials in each slab's middle, and followed to the interface along any field there. The spin–orbit shifts of SrMg₂Bi₂ are HSE06's own, on that build. They're how far the whole zone's edges move, against the mean potential, when the coupling is turned on.", "check_against_measurements": {"summary": "The valence offsets were compared with published measurements on 103 pairs, whatever face was measured, and the conduction offsets on 40, many of them derived from measured gaps. They were 0.91 and 0.93 eV off (root mean square). Half of the valence offsets were within 0.38 eV, but 19 missed by over 1 eV, and the worst by 3.9 eV. Sorted afterwards, those with a face that is said to be made neutral by a partly filled plane, or with a warning of a field, did no better than predicting no change, and those with a gap of over 6 eV were about 1.2 eV off. The work and the dipole are unchecked. About a fifth of the library was added after this comparison: most of its magnets, ordered alloys and semimetals, every crystal of over 24 atoms, and those with Pr, Nd or a noble gas.", "properties": {"valence offset": {"bar": "missed, with a mean error in a change of 0.92 eV, against a bar of 0.35 and 1.76 for predicting no change", "least_change_taken_as_resolved": "0.95 eV"}, "conduction offset": {"bar": "missed, with a mean error in a change of 0.70 eV, against a bar of 0.35 and 1.42 for predicting no change", "least_change_taken_as_resolved": "0.95 eV"}}}, "warnings": ["Nothing tests how far the two crystals would react in time, or whether this interface could be grown. Other faces, endings or oxygen contents can give very different values."], "caution": "Some of these results are doubtful; see the notes after them.", "substrate": {"formula": "SrMg2Bi2", "space_group": "P-3m1", "lattice_lengths_A": [4.796, 4.796, 7.939], "face": "(10-11)", "cells_in_the_ending": 1, "outer_planes_before_relaxing": "Mg, SrBi at 0.9 Å, Bi at 1.4 Å, Mg at 2.1 Å", "on_the_relaxed_bare_face": "each element's outermost atom lies at a depth of 0.0 Å for Mg, 0.3 Å for Bi and 0.8 Å for Sr", "hse06_gap_eV": 0.48, "r2scan_rvv10_gap_without_spin_orbit_coupling_eV": 1.14, "spin_orbit_coupling_included": true, "bare_ionisation_energy_eV": 3.31, "bare_electron_affinity_eV": 2.83}, "film": {"formula": "BeO", "space_group": "P6_3mc", "lattice_lengths_A": [2.689, 2.689, 4.366], "face": "(11-20)", "cells_in_the_ending": 1, "outer_planes_before_relaxing": "Be₂O₂, Be₂O₂ at 1.3 Å, Be₂O₂ at 2.7 Å", "on_the_relaxed_bare_face": "each element's outermost atom lies at a depth of 0.0 Å for O and 0.2 Å for Be", "note": "The lattice lengths are the unstrained crystal's, and the bare levels the strained film's.", "hse06_gap_eV": 9.59, "r2scan_rvv10_gap_without_spin_orbit_coupling_eV": 8.51, "spin_orbit_coupling_included": false, "bare_ionisation_energy_eV": 8.64, "bare_electron_affinity_eV": -0.96}, "fit": "4 cells of BeO(11-20) on 2 of SrMg₂Bi₂(10-11), with [1-100] along [1-210], in 85.9 Å² and 252 atoms; the film is strained by +3.0% and +2.6% in the plane and −0.9% along its normal", "values": {"valence_offset_eV": -5.93, "conduction_offset_eV": 3.18, "work_of_separation_J_per_m2": 0.34, "shortest_distance_across_A": 2.25, "interface_dipole_eV": -0.61, "alignment": "straddling (type I), with the lower conduction edge in SrMg₂Bi₂ and the higher valence edge in SrMg₂Bi₂"}, "standard_errors": {}, "definitions": {"valence_offset_eV": "The film's valence edge less the substrate's.", "conduction_offset_eV": "The film's conduction edge less the substrate's.", "work_of_separation_J_per_m2": "The energy to part the interface into two relaxed slabs, with the film still strained.", "shortest_distance_across_A": "The shortest distance between an atom of the substrate and one of the film.", "interface_dipole_eV": "How far joining raises the film's levels against the substrate's, from where a common vacuum level puts them."}, "search": ["the learned potential PET-MAD, with D3's dispersion, relaxed 32 placings, and has a work of separation of 0.59 J/m² for this one", "SrMg₂Bi₂ ends, before relaxing and in one cell of its face, in Mg, SrBi at 0.9 Å, Bi at 1.4 Å, Mg at 2.1 Å", "BeO ends, before relaxing and in one cell of its face, in Be₂O₂, Be₂O₂ at 1.3 Å, Be₂O₂ at 2.7 Å"], "other_endings": [], "bonding": "shortest distance across 2.25 Å (O–Mg, the film's atom first); contacts within 1.17 times their covalent radii and 0.7 Å of both atoms' shortest: O–Mg 2.3 per nm² at 2.25–2.31 Å, Be–Mg 1.2 per nm² at 2.73 Å, O–Sr 1.2 per nm² at 3.00 Å", "structure": {"cell_A": [[4.796, 0.0, 0.0], [0.0, 17.92, 0.0], [0.0, 0.0, 50.4]], "symbols": "Mg Bi Sr Bi Mg Mg Bi Sr Bi Mg Mg Bi Sr Bi Mg Mg Bi Sr Bi Mg Mg Bi Sr Bi Mg Mg Bi Sr Bi Mg Mg Bi Sr Bi Mg Mg Bi Sr Bi Mg Mg Bi Sr Bi Mg Mg Bi Sr Bi Mg Mg Bi Sr Bi Mg Mg Bi Sr Bi Mg Be Be O O Be Be O O Be Be O O Be Be O O Be Be O O Be Be O O Be Be O O Be Be O O Be Be O O Be Be O O Be Be O O Be Be O O Be Be O O Be Be O O Be Be O O Be Be O O Be Be O O Be Be O O Be Be O O Be Be O O Be Be O O Be Be O O Be Be O O Be Be O O Be Be O O Be Be O O Be Be O O Be Be O O Be Be O O Be Be O O Be Be O O Be Be O O Be Be O O Be Be O O Be Be O O Be Be O O Be Be O O Be Be O O Be Be O O Be Be O O Be Be O O Be Be O O Be Be O O Be Be O O Be Be O O Be Be O O Be Be O O Be Be O O", "substrate_atoms": 60, "positions_from_the_learned_potential_A": [[2.39, 4.41, 6.82], [4.79, 5.91, 7.11], [2.39, 8.33, 7.55], [2.39, 1.74, 7.71], [4.79, 3.17, 8.59], [0.0, 6.27, 10.05], [2.4, 7.78, 10.89], [2.4, 1.26, 11.19], [4.8, 3.68, 11.48], [2.4, 5.18, 12.26], [2.4, 8.22, 13.79], [2.4, 0.76, 14.57], [0.0, 3.18, 14.87], [2.4, 5.61, 15.16], [0.0, 7.1, 15.94], [2.4, 1.19, 17.47], [0.0, 2.68, 18.25], [2.4, 5.11, 18.55], [4.8, 7.54, 18.84], [0.0, 0.07, 19.62], [4.8, 3.12, 21.15], [2.4, 4.61, 21.93], [4.78, 7.02, 22.22], [0.04, 0.49, 22.56], [2.45, 2.0, 23.33], [2.4, 5.1, 24.8], [4.75, 6.61, 25.54], [0.12, 0.02, 26.22], [2.56, 2.52, 26.17], [0.12, 4.16, 26.88], [4.79, 13.37, 6.82], [2.39, 14.87, 7.11], [4.79, 17.29, 7.55], [4.79, 10.7, 7.71], [2.39, 12.13, 8.59], [2.4, 15.23, 10.05], [4.79, 16.74, 10.89], [0.0, 10.22, 11.19], [2.4, 12.64, 11.48], [0.0, 14.14, 12.26], [4.8, 17.18, 13.79], [0.0, 9.72, 14.57], [2.4, 12.14, 14.87], [4.8, 14.57, 15.16], [2.4, 16.06, 15.94], [4.8, 10.15, 17.47], [2.4, 11.64, 18.25], [-0.0, 14.07, 18.55], [2.4, 16.5, 18.84], [2.4, 9.03, 19.62], [2.4, 12.08, 21.15], [0.0, 13.57, 21.93], [2.42, 15.95, 22.46], [2.36, 9.45, 22.5], [4.75, 10.96, 23.29], [0.04, 13.96, 24.97], [2.47, 15.33, 25.91], [2.31, 8.84, 25.89], [4.69, 11.21, 26.16], [2.31, 12.49, 27.05], [4.15, 5.48, 43.4], [2.92, 7.72, 43.4], [4.28, 6.99, 43.58], [2.8, 9.23, 43.57], [1.92, 5.36, 42.36], [0.36, 7.6, 42.36], [1.92, 7.05, 42.33], [0.36, 9.29, 42.33], [4.33, 5.36, 40.96], [2.74, 7.6, 40.95], [4.33, 7.05, 40.97], [2.75, 9.29, 40.97], [1.94, 5.36, 39.65], [0.34, 7.6, 39.65], [1.93, 7.05, 39.65], [0.35, 9.29, 39.65], [4.34, 5.36, 38.32], [2.74, 7.6, 38.32], [4.33, 7.05, 38.32], [2.75, 9.29, 38.32], [1.94, 5.36, 36.99], [0.34, 7.6, 36.99], [1.93, 7.05, 36.99], [0.35, 9.29, 36.99], [4.34, 5.36, 35.65], [2.74, 7.6, 35.65], [4.33, 7.05, 35.65], [2.75, 9.29, 35.65], [1.94, 5.36, 34.32], [0.34, 7.6, 34.32], [1.93, 7.05, 34.32], [0.35, 9.29, 34.32], [4.34, 5.37, 33.01], [2.74, 7.6, 33.01], [4.33, 7.04, 32.97], [2.76, 9.28, 32.98], [1.93, 5.37, 31.69], [0.35, 7.61, 31.69], [1.93, 7.04, 31.64], [0.36, 9.28, 31.65], [4.29, 5.35, 30.28], [2.75, 7.59, 30.27], [4.32, 7.02, 30.26], [2.77, 9.29, 30.28], [1.75, 5.47, 29.23], [0.53, 7.71, 29.21], [1.88, 6.98, 29.03], [0.45, 9.24, 29.06], [4.15, 1.0, 43.4], [2.92, 3.24, 43.4], [4.28, 2.51, 43.58], [2.8, 4.75, 43.57], [1.92, 0.88, 42.36], [0.36, 3.12, 42.36], [1.92, 2.57, 42.33], [0.36, 4.81, 42.33], [4.33, 0.88, 40.96], [2.74, 3.12, 40.95], [4.33, 2.57, 40.97], [2.75, 4.81, 40.97], [1.94, 0.88, 39.65], [0.34, 3.12, 39.65], [1.93, 2.57, 39.65], [0.35, 4.81, 39.65], [4.34, 0.88, 38.32], [2.74, 3.12, 38.32], [4.33, 2.57, 38.32], [2.75, 4.81, 38.32], [1.94, 0.88, 36.99], [0.34, 3.12, 36.99], [1.93, 2.57, 36.99], [0.35, 4.81, 36.99], [4.34, 0.88, 35.65], [2.74, 3.12, 35.65], [4.33, 2.57, 35.65], [2.75, 4.81, 35.65], [1.94, 0.88, 34.32], [0.34, 3.12, 34.32], [1.93, 2.57, 34.32], [0.35, 4.81, 34.32], [4.33, 0.88, 33.02], [2.73, 3.12, 33.03], [4.31, 2.56, 33.0], [2.75, 4.81, 32.97], [1.93, 0.89, 31.72], [0.34, 3.12, 31.75], [1.91, 2.56, 31.72], [0.34, 4.8, 31.62], [4.29, 0.86, 30.3], [2.73, 3.09, 30.36], [4.28, 2.54, 30.36], [2.74, 4.79, 30.28], [1.73, 0.96, 29.28], [0.51, 3.19, 29.4], [1.82, 2.47, 29.21], [0.39, 4.68, 28.96], [4.15, 14.44, 43.4], [2.92, 16.68, 43.4], [4.28, 15.95, 43.58], [2.8, 0.27, 43.57], [1.92, 14.32, 42.36], [0.36, 16.55, 42.36], [1.92, 16.01, 42.33], [0.36, 0.33, 42.33], [4.33, 14.32, 40.96], [2.74, 16.56, 40.95], [4.33, 16.01, 40.97], [2.75, 0.33, 40.97], [1.94, 14.32, 39.65], [0.34, 16.56, 39.65], [1.93, 16.01, 39.65], [0.35, 0.33, 39.65], [4.34, 14.32, 38.32], [2.74, 16.56, 38.32], [4.33, 16.01, 38.32], [2.75, 0.33, 38.32], [1.94, 14.32, 36.99], [0.34, 16.56, 36.99], [1.93, 16.01, 36.99], [0.35, 0.33, 36.99], [4.34, 14.32, 35.65], [2.74, 16.56, 35.65], [4.33, 16.01, 35.65], [2.75, 0.33, 35.65], [1.94, 14.32, 34.32], [0.34, 16.56, 34.32], [1.93, 16.01, 34.32], [0.35, 0.33, 34.32], [4.34, 14.31, 33.02], [2.74, 16.55, 33.03], [4.32, 16.0, 33.0], [2.75, 0.32, 32.99], [1.93, 14.33, 31.72], [0.34, 16.55, 31.73], [1.92, 16.0, 31.7], [0.35, 0.32, 31.64], [4.33, 14.32, 30.31], [2.74, 16.55, 30.35], [4.3, 16.0, 30.34], [2.74, 0.31, 30.32], [1.76, 14.48, 29.27], [0.51, 16.66, 29.33], [1.85, 15.99, 29.15], [0.36, 0.25, 28.96], [4.15, 9.96, 43.4], [2.92, 12.2, 43.4], [4.28, 11.47, 43.58], [2.8, 13.71, 43.57], [1.92, 9.84, 42.36], [0.36, 12.07, 42.36], [1.92, 11.53, 42.33], [0.36, 13.77, 42.33], [4.33, 9.84, 40.96], [2.74, 12.08, 40.95], [4.33, 11.53, 40.97], [2.75, 13.77, 40.97], [1.94, 9.84, 39.65], [0.34, 12.08, 39.65], [1.93, 11.53, 39.65], [0.35, 13.77, 39.65], [4.34, 9.84, 38.32], [2.74, 12.08, 38.32], [4.33, 11.53, 38.32], [2.75, 13.77, 38.32], [1.94, 9.84, 36.99], [0.34, 12.08, 36.99], [1.93, 11.53, 36.99], [0.35, 13.77, 36.99], [4.34, 9.84, 35.65], [2.74, 12.08, 35.65], [4.33, 11.53, 35.65], [2.75, 13.77, 35.65], [1.94, 9.84, 34.32], [0.34, 12.08, 34.32], [1.93, 11.53, 34.32], [0.35, 13.77, 34.32], [4.34, 9.84, 33.01], [2.74, 12.08, 33.01], [4.33, 11.52, 32.97], [2.76, 13.75, 32.99], [1.94, 9.84, 31.7], [0.35, 12.09, 31.69], [1.94, 11.52, 31.64], [0.36, 13.76, 31.67], [4.34, 9.84, 30.29], [2.77, 12.11, 30.32], [4.33, 11.52, 30.28], [2.77, 13.77, 30.31], [1.77, 10.0, 29.29], [0.47, 12.2, 29.18], [1.92, 11.54, 28.99], [0.42, 13.73, 29.08]], "relaxed_positions_A": [[2.39, 4.41, 6.82], [4.79, 5.91, 7.11], [2.39, 8.33, 7.55], [2.39, 1.74, 7.71], [4.79, 3.17, 8.59], [0.0, 6.27, 10.05], [2.4, 7.78, 10.89], [2.4, 1.26, 11.19], [4.8, 3.68, 11.48], [2.4, 5.18, 12.26], [2.4, 8.22, 13.79], [2.4, 0.76, 14.57], [0.0, 3.18, 14.87], [2.4, 5.61, 15.16], [0.0, 7.1, 15.94], [2.4, 1.19, 17.47], [0.0, 2.68, 18.25], [2.4, 5.11, 18.55], [4.8, 7.54, 18.84], [0.0, 0.07, 19.62], [4.8, 3.12, 21.15], [2.4, 4.61, 21.93], [4.78, 7.02, 22.2], [0.03, 0.48, 22.58], [2.44, 2.01, 23.33], [2.39, 5.13, 24.78], [4.76, 6.64, 25.64], [0.04, 0.02, 26.04], [2.47, 2.51, 26.22], [0.04, 4.13, 26.82], [4.79, 13.37, 6.82], [2.39, 14.87, 7.11], [4.79, 17.29, 7.55], [4.79, 10.7, 7.71], [2.39, 12.13, 8.59], [2.4, 15.23, 10.05], [4.79, 16.74, 10.89], [0.0, 10.22, 11.19], [2.4, 12.64, 11.48], [0.0, 14.14, 12.26], [4.8, 17.18, 13.79], [0.0, 9.72, 14.57], [2.4, 12.14, 14.87], [4.8, 14.57, 15.16], [2.4, 16.06, 15.94], [4.8, 10.15, 17.47], [2.4, 11.64, 18.25], [0.0, 14.07, 18.55], [2.4, 16.5, 18.84], [2.4, 9.03, 19.62], [2.4, 12.08, 21.15], [0.0, 13.57, 21.93], [2.41, 15.95, 22.36], [2.37, 9.46, 22.49], [4.76, 10.96, 23.26], [0.01, 13.97, 24.91], [2.44, 15.32, 25.96], [2.35, 8.88, 25.74], [4.72, 11.22, 26.18], [2.34, 12.52, 26.95], [4.15, 5.48, 43.41], [2.92, 7.72, 43.41], [4.27, 7.0, 43.58], [2.8, 9.24, 43.58], [1.92, 5.36, 42.36], [0.35, 7.6, 42.36], [1.92, 7.05, 42.34], [0.35, 9.29, 42.34], [4.33, 5.37, 40.96], [2.74, 7.6, 40.96], [4.33, 7.05, 40.97], [2.74, 9.29, 40.97], [1.94, 5.36, 39.66], [0.34, 7.6, 39.66], [1.92, 7.05, 39.65], [0.35, 9.29, 39.66], [4.34, 5.36, 38.32], [2.74, 7.6, 38.32], [4.32, 7.05, 38.32], [2.75, 9.29, 38.32], [1.94, 5.36, 36.99], [0.34, 7.6, 36.99], [1.92, 7.05, 36.99], [0.35, 9.29, 36.99], [4.34, 5.36, 35.66], [2.74, 7.6, 35.66], [4.32, 7.05, 35.66], [2.75, 9.29, 35.66], [1.94, 5.36, 34.33], [0.34, 7.6, 34.33], [1.92, 7.05, 34.33], [0.35, 9.29, 34.33], [4.33, 5.37, 32.98], [2.74, 7.6, 32.99], [4.32, 7.05, 32.98], [2.75, 9.29, 32.99], [1.93, 5.37, 31.68], [0.34, 7.6, 31.66], [1.93, 7.05, 31.66], [0.35, 9.29, 31.67], [4.29, 5.35, 30.25], [2.74, 7.59, 30.25], [4.32, 7.03, 30.27], [2.77, 9.3, 30.29], [1.76, 5.45, 29.18], [0.5, 7.7, 29.14], [1.87, 6.97, 29.05], [0.45, 9.24, 29.08], [4.15, 1.0, 43.41], [2.92, 3.24, 43.41], [4.27, 2.52, 43.58], [2.8, 4.76, 43.58], [1.92, 0.88, 42.36], [0.35, 3.12, 42.36], [1.92, 2.57, 42.34], [0.35, 4.81, 42.34], [4.33, 0.89, 40.96], [2.74, 3.12, 40.96], [4.33, 2.57, 40.97], [2.74, 4.81, 40.97], [1.94, 0.88, 39.66], [0.34, 3.12, 39.66], [1.92, 2.57, 39.65], [0.35, 4.81, 39.66], [4.34, 0.88, 38.32], [2.74, 3.12, 38.32], [4.32, 2.57, 38.32], [2.75, 4.81, 38.32], [1.94, 0.88, 36.99], [0.34, 3.12, 36.99], [1.92, 2.57, 36.99], [0.35, 4.81, 36.99], [4.34, 0.88, 35.66], [2.74, 3.12, 35.66], [4.32, 2.57, 35.66], [2.75, 4.81, 35.66], [1.94, 0.88, 34.33], [0.34, 3.12, 34.33], [1.92, 2.57, 34.33], [0.35, 4.81, 34.33], [4.33, 0.88, 33.0], [2.73, 3.13, 33.02], [4.31, 2.57, 33.02], [2.75, 4.82, 32.99], [1.92, 0.88, 31.7], [0.33, 3.11, 31.72], [1.91, 2.57, 31.74], [0.34, 4.81, 31.64], [4.29, 0.86, 30.28], [2.72, 3.1, 30.36], [4.28, 2.55, 30.37], [2.73, 4.79, 30.29], [1.75, 0.96, 29.22], [0.48, 3.17, 29.34], [1.82, 2.48, 29.23], [0.37, 4.68, 28.98], [4.15, 14.44, 43.41], [2.92, 16.68, 43.41], [4.27, 15.96, 43.58], [2.8, 0.28, 43.58], [1.92, 14.32, 42.36], [0.35, 16.56, 42.36], [1.92, 16.01, 42.34], [0.35, 0.33, 42.34], [4.33, 14.32, 40.96], [2.74, 16.56, 40.96], [4.33, 16.01, 40.97], [2.74, 0.33, 40.97], [1.94, 14.32, 39.66], [0.34, 16.56, 39.66], [1.92, 16.01, 39.65], [0.35, 0.33, 39.66], [4.34, 14.32, 38.32], [2.74, 16.56, 38.32], [4.32, 16.01, 38.32], [2.75, 0.33, 38.32], [1.94, 14.32, 36.99], [0.34, 16.56, 36.99], [1.92, 16.01, 36.99], [0.35, 0.33, 36.99], [4.34, 14.32, 35.66], [2.74, 16.56, 35.66], [4.32, 16.01, 35.66], [2.75, 0.33, 35.66], [1.94, 14.32, 34.33], [0.34, 16.56, 34.33], [1.92, 16.01, 34.33], [0.35, 0.33, 34.33], [4.33, 14.31, 32.99], [2.74, 16.56, 33.01], [4.32, 16.01, 33.01], [2.75, 0.33, 33.0], [1.93, 14.32, 31.68], [0.34, 16.55, 31.71], [1.92, 16.01, 31.72], [0.34, 0.32, 31.67], [4.33, 14.32, 30.28], [2.73, 16.55, 30.34], [4.3, 16.01, 30.35], [2.73, 0.32, 30.33], [1.78, 14.48, 29.17], [0.48, 16.66, 29.28], [1.84, 16.0, 29.17], [0.35, 0.26, 29.01], [4.15, 9.96, 43.41], [2.92, 12.2, 43.41], [4.27, 11.48, 43.58], [2.8, 13.72, 43.58], [1.92, 9.84, 42.36], [0.35, 12.08, 42.36], [1.92, 11.53, 42.34], [0.35, 13.77, 42.34], [4.33, 9.85, 40.96], [2.74, 12.08, 40.96], [4.33, 11.53, 40.97], [2.74, 13.77, 40.97], [1.94, 9.84, 39.66], [0.34, 12.08, 39.66], [1.92, 11.53, 39.65], [0.35, 13.77, 39.66], [4.34, 9.84, 38.32], [2.74, 12.08, 38.32], [4.32, 11.53, 38.32], [2.75, 13.77, 38.32], [1.94, 9.84, 36.99], [0.34, 12.08, 36.99], [1.92, 11.53, 36.99], [0.35, 13.77, 36.99], [4.34, 9.84, 35.66], [2.74, 12.08, 35.66], [4.32, 11.53, 35.66], [2.75, 13.77, 35.66], [1.94, 9.84, 34.33], [0.34, 12.08, 34.33], [1.92, 11.53, 34.33], [0.35, 13.77, 34.33], [4.34, 9.84, 32.99], [2.74, 12.08, 32.99], [4.33, 11.53, 32.99], [2.75, 13.76, 33.0], [1.94, 9.84, 31.68], [0.35, 12.09, 31.66], [1.94, 11.53, 31.65], [0.35, 13.77, 31.68], [4.34, 9.84, 30.27], [2.77, 12.11, 30.28], [4.33, 11.53, 30.29], [2.76, 13.78, 30.3], [1.77, 10.0, 29.24], [0.45, 12.19, 29.11], [1.92, 11.54, 29.0], [0.42, 13.73, 29.08]], "largest_force_eV_per_A": 0.074}, "notes_on_the_results": {"warnings": ["The comparison with measurements had no search of the whole zone, and took every spin–orbit shift from r²SCAN, so it doesn't test how the edges of SrMg₂Bi₂ are found here."]}, "run_times": ["structure search with the learned potential PET-MAD and D3 (252 atoms): 787 s on 16 vCPUs (AMD EPYC).", "r²SCAN+rVV10 potentials and edges of a bulk crystal in our DFT code, 2 runs (4 to 5 atoms): 3 to 5 s each on 16 vCPUs (AMD EPYC).", "HSE06 band edges of a bulk crystal in our DFT code, 2 runs (4 to 5 atoms): 4 to 10 s each on 16 vCPUs (AMD EPYC).", "r²SCAN+rVV10 relaxation of a slab in our DFT code, 3 runs (60 to 252 atoms): 80 to 1,236 s each on 16 vCPUs (AMD EPYC, Intel Xeon).", "r²SCAN+rVV10 single point of a slab in our DFT code, 3 runs (60 to 252 atoms): 94 to 343 s each on 16 vCPUs (AMD EPYC, Intel Xeon).", "HSE06 band edges of SrMg₂Bi₂, at listed points and over the zone, in our DFT code (5 atoms): 22 s on 16 vCPUs (Intel Xeon).", "HSE06 band edges of SrMg₂Bi₂ over the zone, without and with spin–orbit coupling, each started from r²SCAN, in our DFT code (5 atoms): 219 s on 16 vCPUs (Intel Xeon).", "HSE06 band edges of BeO, at listed points and over the zone, in our DFT code (4 atoms): 6 s on 16 vCPUs (AMD EPYC)."]}